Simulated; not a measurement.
{"series": "Core-level shifts of the host's atoms around a guest on a site of Hf next to P on a site of Si in hafnon, HfSiO₄", "what_changes": "the guest and the charge, and with them at times the shape or the kind of site", "about": "These values are gathered from the members' own records, and the series may have further members that aren't given here. A pair of members is compared in the methods that have both. The methods disagree on it if two put it in opposite orders, each by more than any stated margin, and it's otherwise too close to tell if one is within that margin. Signs are counted likewise. A percentage is null where the mean size is within the margin. Agreement between methods doesn't show that they're right.", "quantities": [{"quantity": "the O 1s shift of any O that is bonded to H, or else of the defect's own O, or else of the one whose bonds it changes most, or if our count of bonds finds none, of the one within 5.5 Å that has the largest initial-state shift, against its own site in the perfect crystal (or, if it's on none, the mean of the sites), in eV", "methods_and_checks": ["Each is a ΔSCF shift in VASP, with a whole core hole, on r²SCAN's structure in a cell of 180 sites, and is positive for a higher binding energy. A small v is a vacancy. This method missed its lab check: r²SCAN's shifts of hosts' atoms were a mean 56% off those measured for the same bonds at surfaces, at interfaces and in films, mostly too large at charged defects and too small at neutral ones, and its shifts of guests were 89% off. That of Si–H in silicon had the wrong sign, and no metal's line was checked."], "members": [{"member": "La_Hf–P_Si(-2)", "note": "The O is on or near a site of its own, 1.5 Å from the nearest part of the defect, and has 1 P at 1.57 Å, 1 Hf at 2.22 Å and 1 La at 2.34 Å.", "r²SCAN": -0.56, "HSE06": -0.57, "PBEsol": -0.56}, {"member": "La_Hf–P_Si(0)", "note": "The O is on or near a site of its own, 1.5 Å from the nearest part of the defect, and has 1 P at 1.53 Å, 1 Hf at 2.24 Å and 1 La at 2.51 Å. Another O's initial-state shift in r²SCAN is the other way, -0.51 eV against this one's +0.67.", "r²SCAN": 0.87, "HSE06": 0.88, "PBEsol": 0.81}], "agreement": {"margin": 0.1, "all methods": {"on_each_member's_sign": {"agree": 2, "disagree": 0}, "on_each_pair's_order": {"agree": 1, "disagree": 0}}, "HSE06 against r²SCAN": {"on_each_member's_sign": {"agree": 2, "disagree": 0}, "on_each_pair's_order": {"agree": 1, "disagree": 0}, "mean_difference": 0.0, "mean_absolute_difference_as_percent_of_the_mean_size": 1.4, "mean_absolute_difference_in_changes_between_members_as_percent_of_their_mean_size": 1.4}, "PBEsol against r²SCAN": {"on_each_member's_sign": {"agree": 2, "disagree": 0}, "on_each_pair's_order": {"agree": 1, "disagree": 0}, "mean_difference": -0.03, "mean_absolute_difference_as_percent_of_the_mean_size": 4.2, "mean_absolute_difference_in_changes_between_members_as_percent_of_their_mean_size": 4.2}}}]}